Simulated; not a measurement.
{"material": "Fm-3m BaS(100) on P2₁3 RuSi(100)", "family": "junctions of semiconductors and insulators", "design": {"substrate": "RuSi", "film": "BaS", "fit": 1}, "method": "One abrupt interface between two stoichiometric slabs in vacuum, at 0 K, with the film strained to the substrate. Indices are on the axes of each space group's standard setting. Each crystal was relaxed beforehand in r²SCAN+rVV10 in VASP. The learned potential PET-MAD ranked its faces and endings, and with D3 chose the arrangement, and but for magnetic metals and some other magnets set the film's thinning and inner displacements and each slab's far face, which DFT holds as they are. r²SCAN+rVV10 in our DFT code (PAW, 480 eV, dipole correction) relaxed up to 6 Å on each side of the interface, and the same atoms of each slab alone, for up to three pairs of endings. The values are those of the pair with the highest work of separation less the cost of its two cuts, which is the potential's less what the bare slabs gain in DFT. Band edges are those of the unstrained bulk crystals in HSE06, plus any spin–orbit shift from r²SCAN in VASP, lined up by the atoms' potentials in each slab's middle, and followed to the interface along any field there.", "check_against_measurements": {"summary": "The valence offsets were compared with published measurements on 103 pairs, whatever face was measured, and the conduction offsets on 40, many of them derived from measured gaps. They were 0.91 and 0.93 eV off (root mean square). Half of the valence offsets were within 0.38 eV, but 19 missed by over 1 eV, and the worst by 3.9 eV. Sorted afterwards, those with a face that is said to be made neutral by a partly filled plane, or with a warning of a field, did no better than predicting no change, and those with a gap of over 6 eV were about 1.2 eV off. The work and the dipole are unchecked. About a fifth of the library was added after this comparison: most of its magnets, ordered alloys and semimetals, every crystal of over 24 atoms, and those with Pr, Nd or a noble gas.", "properties": {"valence offset": {"bar": "missed, with a mean error in a change of 0.92 eV, against a bar of 0.35 and 1.76 for predicting no change", "least_change_taken_as_resolved": "0.95 eV"}, "conduction offset": {"bar": "missed, with a mean error in a change of 0.70 eV, against a bar of 0.35 and 1.42 for predicting no change", "least_change_taken_as_resolved": "0.95 eV"}}}, "known_limit": "Our DFT code often warns that a k-mesh, which is shifted off Γ, lacks the crystal's symmetry. For 107 bulk crystals with that warning, the HSE06 gaps were within 0.1 eV of VASP's. Its effect on the slabs is untested.", "warnings": ["Nothing tests how far the two crystals would react in time, or whether this interface could be grown. Other faces, endings or oxygen contents can give very different values."], "caution": "Some of these results are doubtful; see the notes after them.", "substrate": {"formula": "RuSi", "space_group": "P2_13", "lattice_lengths_A": [4.701, 4.701, 4.701], "face": "(100)", "cells_in_the_ending": 1, "outer_planes_before_relaxing": "RuSi, RuSi at 1.1 Å, RuSi at 2.4 Å", "on_the_relaxed_bare_face": "each element's outermost atom lies at a depth of 0.0 Å for Ru and 0.0 Å for Si", "hse06_gap_eV": 0.7, "r2scan_rvv10_gap_without_spin_orbit_coupling_eV": 0.3, "spin_orbit_coupling_included": true, "bare_ionisation_energy_eV": 4.97, "bare_electron_affinity_eV": 4.27}, "film": {"formula": "BaS", "space_group": "Fm-3m", "lattice_lengths_A": [6.388, 6.388, 6.388], "face": "(100)", "cells_in_the_ending": 1, "outer_planes_before_relaxing": "BaS, BaS at 3.2 Å", "on_the_relaxed_bare_face": "each element's outermost atom lies at a depth of 0.0 Å for S and 0.0 Å for Ba", "note": "The lattice lengths are the unstrained crystal's, and the bare levels the strained film's.", "hse06_gap_eV": 3.07, "r2scan_rvv10_gap_without_spin_orbit_coupling_eV": 2.5, "spin_orbit_coupling_included": true, "bare_ionisation_energy_eV": 5.2, "bare_electron_affinity_eV": 2.14}, "fit": "1 cell of BaS(100) on 1 of RuSi(100), with [01-1] along [010], in 22.1 Å² and 52 atoms; the film is strained by +4.1% and +4.1% in the plane and −1.3% along its normal", "values": {"valence_offset_eV": -1.7, "conduction_offset_eV": 0.67, "work_of_separation_J_per_m2": 1.63, "shortest_distance_across_A": 2.41, "interface_dipole_eV": -1.47, "alignment": "straddling (type I), with the lower conduction edge in RuSi and the higher valence edge in RuSi"}, "standard_errors": {}, "definitions": {"valence_offset_eV": "The film's valence edge less the substrate's.", "conduction_offset_eV": "The film's conduction edge less the substrate's.", "work_of_separation_J_per_m2": "The energy to part the interface into two relaxed slabs, with the film still strained.", "shortest_distance_across_A": "The shortest distance between an atom of the substrate and one of the film.", "interface_dipole_eV": "How far joining raises the film's levels against the substrate's, from where a common vacuum level puts them."}, "search": ["the learned potential PET-MAD, with D3's dispersion, relaxed 32 placings, and has a work of separation of 1.79 J/m² for this one", "RuSi ends, before relaxing and in one cell of its face, in RuSi, RuSi at 1.1 Å, RuSi at 2.4 Å", "BaS ends, before relaxing and in one cell of its face, in BaS, BaS at 3.2 Å"], "other_endings": [], "bonding": "shortest distance across 2.41 Å (S–Ru, the film's atom first); contacts within 1.17 times their covalent radii and 0.7 Å of both atoms' shortest: S–Ru 4.5 per nm² at 2.41 Å, Ba–Si 4.5 per nm² at 3.28 Å, Ba–Ru 4.5 per nm² at 3.51 Å", "structure": {"cell_A": [[4.701, 0.0, 0.0], [0.0, 4.701, 0.0], [0.0, 0.0, 53.76]], "symbols": "Ru Si Si Ru Ru Si Si Ru Ru Si Si Ru Ru Si Si Ru Ru Si Si Ru Ru Si Si Ru Ru Si Si Ru Ru Si Si Ru Ru Si Si Ru Ru Si Si Ru Ba S Ba S Ba S Ba S Ba S Ba S", "substrate_atoms": 40, "positions_from_the_learned_potential_A": [[0.49, 2.01, 6.87], [2.88, 2.8, 6.9], [0.42, 4.34, 7.6], [2.85, 0.48, 7.75], [1.84, 2.91, 9.09], [4.28, 1.94, 9.09], [1.95, 0.43, 9.97], [4.15, 4.15, 10.11], [0.55, 1.79, 11.33], [2.77, 2.77, 11.48], [0.41, 4.29, 12.3], [2.92, 0.56, 12.45], [1.79, 2.92, 13.67], [4.29, 1.94, 13.82], [1.94, 0.41, 14.65], [4.14, 4.14, 14.8], [0.56, 1.79, 16.02], [2.76, 2.76, 16.17], [0.41, 4.29, 17.0], [2.92, 0.56, 17.15], [1.79, 2.92, 18.37], [4.29, 1.94, 18.52], [1.94, 0.41, 19.35], [4.14, 4.14, 19.5], [0.56, 1.79, 20.72], [2.76, 2.76, 20.88], [0.41, 4.29, 21.7], [2.92, 0.56, 21.85], [1.79, 2.92, 23.07], [4.29, 1.94, 23.23], [1.93, 0.41, 24.04], [4.15, 4.14, 24.19], [0.55, 1.79, 25.42], [2.74, 2.79, 25.54], [0.37, 4.28, 26.45], [2.89, 0.58, 26.45], [1.81, 2.84, 27.75], [4.23, 2.03, 28.02], [1.75, 0.46, 28.52], [4.11, 4.42, 28.88], [4.25, 4.62, 46.87], [1.89, 2.27, 46.89], [1.9, 2.27, 43.8], [4.24, 4.62, 43.8], [4.24, 4.62, 40.63], [1.89, 2.27, 40.63], [1.89, 2.27, 37.47], [4.24, 4.62, 37.47], [4.25, 4.62, 34.31], [1.89, 2.27, 34.33], [1.88, 2.34, 31.15], [4.25, 4.55, 31.27]], "relaxed_positions_A": [[0.49, 2.01, 6.87], [2.88, 2.8, 6.9], [0.42, 4.34, 7.6], [2.85, 0.48, 7.75], [1.84, 2.91, 9.09], [4.28, 1.94, 9.09], [1.95, 0.43, 9.97], [4.15, 4.15, 10.11], [0.55, 1.79, 11.33], [2.77, 2.77, 11.48], [0.41, 4.29, 12.3], [2.92, 0.56, 12.45], [1.79, 2.92, 13.67], [4.29, 1.94, 13.82], [1.94, 0.41, 14.65], [4.14, 4.14, 14.8], [0.56, 1.79, 16.02], [2.76, 2.76, 16.17], [0.41, 4.29, 17.0], [2.92, 0.56, 17.15], [1.79, 2.92, 18.37], [4.29, 1.94, 18.52], [1.94, 0.41, 19.35], [4.14, 4.14, 19.5], [0.56, 1.79, 20.72], [2.76, 2.76, 20.88], [0.41, 4.29, 21.7], [2.92, 0.56, 21.85], [1.79, 2.92, 23.07], [4.29, 1.94, 23.23], [1.93, 0.41, 24.06], [4.14, 4.14, 24.19], [0.55, 1.79, 25.41], [2.74, 2.8, 25.57], [0.39, 4.29, 26.46], [2.89, 0.58, 26.45], [1.78, 2.82, 27.76], [4.21, 2.0, 28.04], [1.79, 0.43, 28.55], [4.12, 4.4, 28.92], [4.23, 4.61, 46.95], [1.88, 2.26, 46.96], [1.88, 2.26, 43.87], [4.23, 4.61, 43.87], [4.23, 4.61, 40.7], [1.88, 2.26, 40.7], [1.88, 2.26, 37.55], [4.23, 4.61, 37.55], [4.23, 4.62, 34.4], [1.88, 2.26, 34.4], [1.86, 2.32, 31.23], [4.22, 4.53, 31.33]], "largest_force_eV_per_A": 0.047}, "notes_on_the_results": {"warnings": ["Alone, the slab of RuSi has states deep in its gap, as a face that isn't fully reconstructed does. Its bare levels, the dipole and the work may therefore be far from a real surface's, and so may the line-up where the crystals hardly bond.", "In the slab of BaS, the elements' potentials have shifted from the bulk's by amounts that differ by 0.30 eV, and their mean places its edges.", "The joined cell has next to no gap in r²SCAN, so the offsets depend on how the states there are filled."]}, "run_times": ["structure search with the learned potential PET-MAD and D3 (52 atoms): 121 s on 16 vCPUs (AMD EPYC).", "r²SCAN+rVV10 potentials and edges of a bulk crystal in our DFT code, 2 runs (2 to 8 atoms): 5 to 6 s each on 16 vCPUs (AMD EPYC).", "HSE06 band edges of a bulk crystal in our DFT code, 2 runs (2 to 8 atoms): 8 to 9 s each on 16 vCPUs (AMD EPYC).", "r²SCAN+rVV10 relaxation of a slab in our DFT code, 3 runs (12 to 52 atoms): 19 to 79 s each on 16 vCPUs (AMD EPYC).", "r²SCAN+rVV10 single point of a slab in our DFT code, 3 runs (12 to 52 atoms): 11 to 65 s each on 16 vCPUs (AMD EPYC, Intel Xeon)."]}